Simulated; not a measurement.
{"material": "P6₃/mmc MoTe₂(0001) on Pmn2₁ Cu₂ZnSiS₄(010)", "family": "junctions of semiconductors and insulators", "design": {"substrate": "Cu2ZnSiS4", "film": "MoTe2", "fit": 1}, "method": "One abrupt interface between two stoichiometric slabs in vacuum, at 0 K, with the film strained to the substrate. Indices are on the axes of each space group's standard setting. Each crystal was relaxed beforehand in r²SCAN+rVV10 in VASP. The learned potential PET-MAD ranked its faces and endings, and with D3 chose the arrangement, and but for magnetic metals and some other magnets set the film's thinning and inner displacements and each slab's far face, which DFT holds as they are. r²SCAN+rVV10 in our DFT code (PAW, 480 eV, dipole correction) relaxed up to 6 Å on each side of the interface, and the same atoms of each slab alone, for up to three pairs of endings. The values are those of the pair with the highest work of separation less the cost of its two cuts, which is the potential's less what the bare slabs gain in DFT. Band edges are those of the unstrained bulk crystals in HSE06, plus any spin–orbit shift from r²SCAN in VASP, lined up by the atoms' potentials in each slab's middle, and followed to the interface along any field there.", "check_against_measurements": {"summary": "The valence offsets were compared with published measurements on 103 pairs, whatever face was measured, and the conduction offsets on 40, many of them derived from measured gaps. They were 0.91 and 0.93 eV off (root mean square). Half of the valence offsets were within 0.38 eV, but 19 missed by over 1 eV, and the worst by 3.9 eV. Sorted afterwards, those with a face that is said to be made neutral by a partly filled plane, or with a warning of a field, did no better than predicting no change, and those with a gap of over 6 eV were about 1.2 eV off. The work and the dipole are unchecked. About a fifth of the library was added after this comparison: most of its magnets, ordered alloys and semimetals, every crystal of over 24 atoms, and those with Pr, Nd or a noble gas.", "properties": {"valence offset": {"bar": "missed, with a mean error in a change of 0.92 eV, against a bar of 0.35 and 1.76 for predicting no change", "least_change_taken_as_resolved": "0.95 eV"}, "conduction offset": {"bar": "missed, with a mean error in a change of 0.70 eV, against a bar of 0.35 and 1.42 for predicting no change", "least_change_taken_as_resolved": "0.95 eV"}}}, "warnings": ["Nothing tests how far the two crystals would react in time, or whether this interface could be grown. Other faces, endings or oxygen contents can give very different values."], "substrate": {"formula": "Cu2ZnSiS4", "space_group": "Pmn2_1", "lattice_lengths_A": [7.283, 6.384, 6.099], "face": "(010)", "cells_in_the_ending": 1, "outer_planes_before_relaxing": "Cu₂S₂, ZnSiS₂ at 1.1 Å", "on_the_relaxed_bare_face": "each element's outermost atom lies at a depth of 0.0 Å for S, 0.7 Å for Cu, 1.1 Å for Si and 1.2 Å for Zn", "hse06_gap_eV": 2.7, "r2scan_rvv10_gap_without_spin_orbit_coupling_eV": 1.81, "spin_orbit_coupling_included": true, "bare_ionisation_energy_eV": 5.8, "bare_electron_affinity_eV": 3.1}, "film": {"formula": "MoTe2", "space_group": "P6_3/mmc", "lattice_lengths_A": [3.546, 3.546, 14.239], "face": "(0001)", "cells_in_the_ending": 1, "outer_planes_before_relaxing": "Te, Mo at 1.8 Å", "on_the_relaxed_bare_face": "each element's outermost atom lies at a depth of 0.0 Å for Te and 1.8 Å for Mo", "note": "The lattice lengths are the unstrained crystal's, and the bare levels the strained film's.", "hse06_gap_eV": 1.21, "r2scan_rvv10_gap_without_spin_orbit_coupling_eV": 0.9, "spin_orbit_coupling_included": true, "bare_ionisation_energy_eV": 5.16, "bare_electron_affinity_eV": 3.95}, "fit": "4 cells of MoTe₂(0001) on 1 of Cu₂ZnSiS₄(010), with [1-100] along [001], in 44.4 Å² and 96 atoms; the film is strained by +2.7% and −0.7% in the plane and −0.7% along its normal", "values": {"valence_offset_eV": 0.1, "conduction_offset_eV": -1.39, "work_of_separation_J_per_m2": 0.37, "shortest_distance_across_A": 2.78, "interface_dipole_eV": -0.54, "alignment": "between types I and II, as the two valence edges are nearly level"}, "standard_errors": {}, "definitions": {"valence_offset_eV": "The film's valence edge less the substrate's.", "conduction_offset_eV": "The film's conduction edge less the substrate's.", "work_of_separation_J_per_m2": "The energy to part the interface into two relaxed slabs, with the film still strained.", "shortest_distance_across_A": "The shortest distance between an atom of the substrate and one of the film.", "interface_dipole_eV": "How far joining raises the film's levels against the substrate's, from where a common vacuum level puts them."}, "search": ["the learned potential PET-MAD, with D3's dispersion, relaxed 32 placings, and has a work of separation of 0.44 J/m² for this one", "Cu₂ZnSiS₄ ends, before relaxing and in one cell of its face, in Cu₂S₂, ZnSiS₂ at 1.1 Å", "MoTe₂ ends, before relaxing and in one cell of its face, in Te, Mo at 1.8 Å"], "other_endings": [], "bonding": "shortest distance across 2.78 Å (Te–Cu, the film's atom first); contacts within 1.17 times their covalent radii and 0.7 Å of both atoms' shortest: Te–Cu 4.5 per nm² at 2.78 Å", "structure": {"cell_A": [[6.099, 0.0, 0.0], [0.0, 7.283, 0.0], [0.0, 0.0, 57.6]], "symbols": "S S Cu Cu S Si Zn S S Zn Si S Cu Cu S S S S Cu Cu S Si Zn S S Zn Si S Cu Cu S S S S Cu Cu S Si Zn S S Zn Si S Cu Cu S S Te Mo Te Te Mo Te Te Mo Te Te Mo Te Te Mo Te Te Mo Te Te Mo Te Te Mo Te Te Mo Te Te Mo Te Te Mo Te Te Mo Te Te Mo Te Te Mo Te Te Mo Te Te Mo Te", "substrate_atoms": 48, "positions_from_the_learned_potential_A": [[0.71, 1.73, 6.54], [0.71, 5.56, 6.54], [2.79, 1.82, 7.23], [2.79, 5.46, 7.23], [4.01, 7.28, 7.56], [0.08, 0.0, 7.63], [0.13, 3.65, 7.76], [3.85, 3.64, 7.9], [0.76, 0.0, 9.68], [3.09, 0.0, 9.72], [3.1, 3.64, 9.9], [0.96, 3.64, 9.95], [6.09, 1.79, 10.86], [6.09, 5.5, 10.86], [3.83, 1.9, 10.92], [3.83, 5.39, 10.92], [0.77, 1.73, 13.02], [0.77, 5.55, 13.02], [3.03, 1.84, 13.06], [3.03, 5.44, 13.06], [4.0, 0.0, 14.0], [0.05, 0.0, 14.07], [0.04, 3.64, 14.19], [3.8, 3.64, 14.23], [0.75, 0.0, 16.08], [3.09, 0.0, 16.13], [3.09, 3.64, 16.25], [0.95, 3.64, 16.31], [6.08, 1.8, 17.25], [6.08, 5.48, 17.25], [3.82, 1.91, 17.29], [3.82, 5.37, 17.29], [0.76, 1.73, 19.42], [0.76, 5.55, 19.42], [3.01, 1.84, 19.43], [3.01, 5.44, 19.43], [4.0, 7.28, 20.34], [0.03, 0.0, 20.46], [0.02, 3.64, 20.59], [3.79, 3.64, 20.57], [0.75, 0.0, 22.49], [3.1, 0.01, 22.45], [3.11, 3.65, 22.59], [0.95, 3.64, 22.73], [5.96, 1.83, 23.46], [5.96, 5.46, 23.45], [3.75, 1.9, 23.62], [3.75, 5.39, 23.62], [5.27, 0.01, 51.06], [0.17, 5.47, 49.28], [5.27, 0.01, 47.5], [0.14, 5.47, 44.1], [5.23, 0.01, 42.32], [0.14, 5.48, 40.53], [5.24, 0.01, 37.04], [0.15, 5.47, 35.25], [5.24, 0.01, 33.47], [0.09, 5.47, 29.99], [5.2, 0.01, 28.2], [0.12, 5.47, 26.4], [5.27, 3.65, 51.06], [0.17, 1.83, 49.28], [5.27, 3.65, 47.5], [0.14, 1.83, 44.1], [5.23, 3.66, 42.32], [0.14, 1.84, 40.53], [5.24, 3.65, 37.04], [0.15, 1.83, 35.25], [5.24, 3.65, 33.47], [0.09, 1.83, 29.99], [5.2, 3.65, 28.2], [0.12, 1.82, 26.4], [2.22, 1.83, 51.06], [3.22, 0.01, 49.28], [2.22, 1.83, 47.5], [3.19, 0.01, 44.1], [2.18, 1.84, 42.32], [3.19, 0.01, 40.53], [2.19, 1.83, 37.04], [3.19, 0.01, 35.25], [2.19, 1.83, 33.47], [3.16, 0.01, 30.0], [2.14, 1.83, 28.23], [3.13, 0.01, 26.46], [2.22, 5.47, 51.06], [3.22, 3.65, 49.28], [2.22, 5.47, 47.5], [3.19, 3.65, 44.1], [2.18, 5.48, 42.32], [3.19, 3.66, 40.53], [2.19, 5.47, 37.04], [3.19, 3.65, 35.25], [2.19, 5.48, 33.47], [3.16, 3.65, 30.0], [2.14, 5.48, 28.23], [3.12, 3.65, 26.48]], "relaxed_positions_A": [[0.71, 1.73, 6.54], [0.71, 5.56, 6.54], [2.79, 1.82, 7.23], [2.79, 5.46, 7.23], [4.01, 7.28, 7.56], [0.08, 0.0, 7.63], [0.13, 3.65, 7.76], [3.85, 3.64, 7.9], [0.76, 0.0, 9.68], [3.09, 0.0, 9.72], [3.1, 3.64, 9.9], [0.96, 3.64, 9.95], [6.09, 1.79, 10.86], [6.09, 5.5, 10.86], [3.83, 1.9, 10.92], [3.83, 5.39, 10.92], [0.77, 1.73, 13.02], [0.77, 5.55, 13.02], [3.03, 1.84, 13.06], [3.03, 5.44, 13.06], [4.0, 0.0, 14.0], [0.05, 0.0, 14.07], [0.04, 3.64, 14.19], [3.8, 3.64, 14.23], [0.75, 0.0, 16.08], [3.09, 0.0, 16.13], [3.09, 3.64, 16.25], [0.95, 3.64, 16.31], [6.08, 1.8, 17.25], [6.08, 5.48, 17.25], [3.82, 1.91, 17.29], [3.82, 5.37, 17.29], [0.75, 1.73, 19.43], [0.75, 5.56, 19.43], [3.0, 1.83, 19.43], [3.0, 5.45, 19.43], [3.98, 7.28, 20.35], [0.02, 0.0, 20.48], [0.01, 3.64, 20.6], [3.78, 3.64, 20.56], [0.73, 0.0, 22.53], [3.08, 0.0, 22.46], [3.1, 3.64, 22.58], [0.94, 3.64, 22.73], [6.01, 1.84, 23.62], [6.01, 5.45, 23.61], [3.77, 1.9, 23.61], [3.77, 5.38, 23.61], [5.25, 0.0, 51.06], [0.15, 5.46, 49.28], [5.25, 0.0, 47.5], [0.12, 5.47, 44.1], [5.22, 0.01, 42.32], [0.12, 5.47, 40.53], [5.22, 0.01, 37.04], [0.13, 5.47, 35.25], [5.23, 0.01, 33.47], [0.09, 5.47, 29.96], [5.2, 0.01, 28.17], [0.13, 5.48, 26.38], [5.25, 3.64, 51.06], [0.15, 1.82, 49.28], [5.25, 3.64, 47.5], [0.12, 1.83, 44.1], [5.22, 3.65, 42.32], [0.12, 1.83, 40.53], [5.22, 3.65, 37.04], [0.13, 1.83, 35.25], [5.23, 3.65, 33.47], [0.09, 1.83, 29.96], [5.21, 3.65, 28.16], [0.13, 1.82, 26.38], [2.2, 1.82, 51.06], [3.2, 0.0, 49.28], [2.2, 1.82, 47.5], [3.17, 0.01, 44.1], [2.17, 1.83, 42.32], [3.17, 0.01, 40.53], [2.18, 1.83, 37.04], [3.18, 0.01, 35.25], [2.18, 1.83, 33.47], [3.17, 0.01, 29.99], [2.15, 1.82, 28.22], [3.13, 0.01, 26.44], [2.2, 5.46, 51.06], [3.2, 3.64, 49.28], [2.2, 5.46, 47.5], [3.17, 3.65, 44.1], [2.17, 5.47, 42.32], [3.17, 3.65, 40.53], [2.18, 5.47, 37.04], [3.18, 3.65, 35.25], [2.18, 5.47, 33.47], [3.17, 3.65, 29.98], [2.15, 5.48, 28.22], [3.12, 3.65, 26.46]], "largest_force_eV_per_A": 0.027}, "run_times": ["structure search with the learned potential PET-MAD and D3 (96 atoms): 163 s on 16 vCPUs (AMD EPYC).", "r²SCAN+rVV10 potentials and edges of a bulk crystal in our DFT code, 2 runs (6 to 16 atoms): 4 to 27 s each on 16 vCPUs (AMD EPYC).", "HSE06 band edges of a bulk crystal in our DFT code, 2 runs (6 to 16 atoms): 15 to 31 s each on 16 vCPUs (AMD EPYC, Intel Xeon).", "r²SCAN+rVV10 relaxation of a slab in our DFT code, 3 runs (48 to 96 atoms): 23 to 150 s each on 16 vCPUs (AMD EPYC).", "r²SCAN+rVV10 single point of a slab in our DFT code, 3 runs (48 to 96 atoms): 21 to 98 s each on 16 vCPUs (AMD EPYC)."]}